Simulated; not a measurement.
{"series": "Ordered monolayers: R–PO(OH)₂ → RPO₃H* + ½ H₂; bare WC(0001), ending in W; 3.42 molecules per nm²", "what_changes": "the tail", "about": "These values are gathered from the members' own records, and the series may have further members that aren't given here. A pair of members is compared in the methods that have both. The methods disagree on it if two put it in opposite orders, each by more than any stated margin, and it's otherwise too close to tell if one is within that margin. Signs are counted likewise. A percentage is null where the mean size is within the margin. Agreement between methods doesn't show that they're right.", "quantities": [{"quantity": "the energy of the equation, per molecule, in eV", "methods_and_checks": ["Plane-wave PAW DFT in VASP 6.6.1, at 0 K with no vibrations. rev-vdW-DF2 relaxed the structures, and r²SCAN+rVV10, optB88-vdW and BEEF-vdW are single points on those. These calculations missed our marks against measured monolayers, as their changes of work function are off by 69 to 87%, mostly too negative, and their energies are unchecked. A second, harder search of 55 random layers found a packing over 0.1 eV lower for 3 of them, by up to 0.3 eV (16%). It moved their changes of work function, which depend strongly on the packing, by about 0.14 eV (12%) on average, and by up to 1.6 eV."], "members": [{"member": "R = butyl", "rev-vdW-DF2": -2.86, "r²SCAN+rVV10": -2.9, "optB88-vdW": -3.06, "BEEF-vdW": -2.37}, {"member": "R = phenyl", "note": "A ring has leant over, and binds the metal through its own carbons, so its values are unlike an upright layer's, which in BEEF-vdW is often the lower.", "rev-vdW-DF2": -3.49, "r²SCAN+rVV10": -3.55, "optB88-vdW": -3.53, "BEEF-vdW": -2.48}, {"member": "R = octyl", "rev-vdW-DF2": -3.18, "r²SCAN+rVV10": -3.22, "optB88-vdW": -3.52, "BEEF-vdW": -2.63}, {"member": "R = 1H,1H,2H,2H-perfluorodecyl", "rev-vdW-DF2": -3.34, "r²SCAN+rVV10": -3.58, "optB88-vdW": -3.95, "BEEF-vdW": -3.05}, {"member": "R = dodecyl", "rev-vdW-DF2": -3.52, "r²SCAN+rVV10": -3.56, "optB88-vdW": -4.0, "BEEF-vdW": -2.92}, {"member": "R = octadecyl", "rev-vdW-DF2": -4.04, "r²SCAN+rVV10": -4.06, "optB88-vdW": -4.73, "BEEF-vdW": -3.35}], "agreement": {"margin": 0.1, "all methods": {"on_each_member's_sign": {"agree": 6, "disagree": 0}, "on_each_pair's_order": {"agree": 11, "disagree": 3, "too_close_to_tell": 1}}, "r²SCAN+rVV10 against rev-vdW-DF2": {"on_each_member's_sign": {"agree": 6, "disagree": 0}, "on_each_pair's_order": {"agree": 12, "disagree": 0, "too_close_to_tell": 3}, "mean_difference": -0.0733, "mean_absolute_difference_as_percent_of_the_mean_size": 2.2, "mean_absolute_difference_in_changes_between_members_as_percent_of_their_mean_size": 16.4}, "optB88-vdW against rev-vdW-DF2": {"on_each_member's_sign": {"agree": 6, "disagree": 0}, "on_each_pair's_order": {"agree": 11, "disagree": 1, "too_close_to_tell": 3}, "mean_difference": -0.393, "mean_absolute_difference_as_percent_of_the_mean_size": 11.6, "mean_absolute_difference_in_changes_between_members_as_percent_of_their_mean_size": 65.3}, "BEEF-vdW against rev-vdW-DF2": {"on_each_member's_sign": {"agree": 6, "disagree": 0}, "on_each_pair's_order": {"agree": 11, "disagree": 3, "too_close_to_tell": 1}, "mean_difference": 0.605, "mean_absolute_difference_as_percent_of_the_mean_size": 17.8, "mean_absolute_difference_in_changes_between_members_as_percent_of_their_mean_size": 60.1}}}, {"quantity": "the change of work function, in eV", "methods_and_checks": ["Plane-wave PAW DFT in VASP 6.6.1, at 0 K with no vibrations. rev-vdW-DF2 relaxed the structures, and r²SCAN+rVV10, optB88-vdW and BEEF-vdW are single points on those. These calculations missed our marks against measured monolayers, as their changes of work function are off by 69 to 87%, mostly too negative, and their energies are unchecked. A second, harder search of 55 random layers found a packing over 0.1 eV lower for 3 of them, by up to 0.3 eV (16%). It moved their changes of work function, which depend strongly on the packing, by about 0.14 eV (12%) on average, and by up to 1.6 eV."], "members": [{"member": "R = butyl", "rev-vdW-DF2": -2.58, "r²SCAN+rVV10": -2.76, "optB88-vdW": -2.56, "BEEF-vdW": -2.48}, {"member": "R = phenyl", "note": "A ring has leant over, and binds the metal through its own carbons, so its values are unlike an upright layer's, which in BEEF-vdW is often the lower.", "rev-vdW-DF2": -0.35, "r²SCAN+rVV10": -0.47, "optB88-vdW": -0.29, "BEEF-vdW": -0.22}, {"member": "R = octyl", "rev-vdW-DF2": -2.53, "r²SCAN+rVV10": -2.72, "optB88-vdW": -2.51, "BEEF-vdW": -2.44}, {"member": "R = 1H,1H,2H,2H-perfluorodecyl", "rev-vdW-DF2": -0.72, "r²SCAN+rVV10": -0.89, "optB88-vdW": -0.69, "BEEF-vdW": -0.6}, {"member": "R = dodecyl", "rev-vdW-DF2": -2.52, "r²SCAN+rVV10": -2.7, "optB88-vdW": -2.49, "BEEF-vdW": -2.43}, {"member": "R = octadecyl", "rev-vdW-DF2": -2.5, "r²SCAN+rVV10": -2.69, "optB88-vdW": -2.48, "BEEF-vdW": -2.41}], "agreement": {"margin": 0.3, "all methods": {"on_each_member's_sign": {"agree": 5, "disagree": 0, "too_close_to_tell": 1}, "on_each_pair's_order": {"agree": 9, "disagree": 0, "too_close_to_tell": 6}}, "r²SCAN+rVV10 against rev-vdW-DF2": {"on_each_member's_sign": {"agree": 6, "disagree": 0}, "on_each_pair's_order": {"agree": 9, "disagree": 0, "too_close_to_tell": 6}, "mean_difference": -0.172, "mean_absolute_difference_as_percent_of_the_mean_size": 9.2, "mean_absolute_difference_in_changes_between_members_as_percent_of_their_mean_size": 2.5}, "optB88-vdW against rev-vdW-DF2": {"on_each_member's_sign": {"agree": 5, "disagree": 0, "too_close_to_tell": 1}, "on_each_pair's_order": {"agree": 9, "disagree": 0, "too_close_to_tell": 6}, "mean_difference": 0.03, "mean_absolute_difference_as_percent_of_the_mean_size": 1.6, "mean_absolute_difference_in_changes_between_members_as_percent_of_their_mean_size": 1.4}, "BEEF-vdW against rev-vdW-DF2": {"on_each_member's_sign": {"agree": 5, "disagree": 0, "too_close_to_tell": 1}, "on_each_pair's_order": {"agree": 9, "disagree": 0, "too_close_to_tell": 6}, "mean_difference": 0.103, "mean_absolute_difference_as_percent_of_the_mean_size": 5.5, "mean_absolute_difference_in_changes_between_members_as_percent_of_their_mean_size": 1.8}}}]}